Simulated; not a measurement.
{"series": "Core-level shifts of F in wurtzite ZnO", "what_changes": "its site, its partner and the charge", "about": "These values are gathered from the members' own records, and the series may have further members that aren't given here. A pair of members is compared in the methods that have both. The methods disagree on it if two put it in opposite orders, each by more than any stated margin, and it's otherwise too close to tell if one is within that margin. Signs are counted likewise. A percentage is null where the mean size is within the margin. Agreement between methods doesn't show that they're right.", "quantities": [{"quantity": "its F 1s shift, against the line of F_O(+1) in the same crystal, in eV", "methods_and_checks": ["Each is a ΔSCF shift in VASP, with a whole core hole, on r²SCAN's structure in a cell of 140 sites, and is positive for a higher binding energy. A small v is a vacancy. This method missed its lab check: r²SCAN's shifts of hosts' atoms were a mean 56% off those measured for the same bonds at surfaces, at interfaces and in films, mostly too large at charged defects and too small at neutral ones, and its shifts of guests were 89% off. That of Si–H in silicon had the wrong sign, and no metal's line was checked."], "members": [{"member": "Ag_Zn–F_O(0)", "note": "The F has 3 Zn at 2.07 to 2.09 Å and 1 Ag at 2.55 Å.", "r²SCAN": -0.64, "HSE06": -0.66, "PBEsol": -0.61}, {"member": "Cu_Zn–F_O(0)", "note": "The F has 3 Zn at 2.06 to 2.08 Å.", "r²SCAN": -0.75, "HSE06": -0.81, "PBEsol": -0.68}, {"member": "F_O–Li_Zn(0)", "note": "The F has 3 Zn at 2.11 to 2.14 Å and 1 Li at 2.12 Å.", "r²SCAN": -0.5, "HSE06": -0.54, "PBEsol": -0.47}, {"member": "F_O–Mg_Zn(+1)", "note": "The F has 1 Mg at 1.97 Å and 3 Zn at 2.21 to 2.27 Å.", "r²SCAN": 0.37, "HSE06": 0.36, "PBEsol": 0.35}, {"member": "F_O–N_O(0)", "note": "The F has 4 Zn at 2.11 to 2.32 Å.", "r²SCAN": -0.51, "HSE06": -0.53, "PBEsol": -0.47}, {"member": "F_O–Na_Zn(0)", "note": "The F has 3 Zn at 2.10 to 2.13 Å and 1 Na at 2.19 Å.", "r²SCAN": -0.39, "HSE06": -0.42, "PBEsol": -0.37}, {"member": "F_O–S_O(+1)", "note": "The F has 4 Zn at 2.16 to 2.17 Å.", "r²SCAN": -0.02, "HSE06": -0.04, "PBEsol": -0.02}, {"member": "F_O–Sn_Zn(+1)", "note": "The F has 3 Zn at 2.06 Å and 2 O at 2.64 to 2.65 Å.", "r²SCAN": -0.85, "HSE06": -0.94, "PBEsol": -0.7}, {"member": "F_O–v_O(+1)", "note": "The F has 4 Zn at 2.14 to 2.32 Å.", "r²SCAN": -0.19, "HSE06": -0.21, "PBEsol": -0.17}, {"member": "F_O–v_Zn(-1)", "note": "The F has 3 Zn at 2.04 to 2.05 Å.", "r²SCAN": -1.04, "HSE06": -1.09, "PBEsol": -0.98}], "agreement": {"margin": 0.1, "all methods": {"on_each_member's_sign": {"agree": 9, "disagree": 0, "too_close_to_tell": 1}, "on_each_pair's_order": {"agree": 39, "disagree": 0, "too_close_to_tell": 6}}, "HSE06 against r²SCAN": {"on_each_member's_sign": {"agree": 9, "disagree": 0, "too_close_to_tell": 1}, "on_each_pair's_order": {"agree": 43, "disagree": 0, "too_close_to_tell": 2}, "mean_difference": -0.036, "mean_absolute_difference_as_percent_of_the_mean_size": 6.8, "mean_absolute_difference_in_changes_between_members_as_percent_of_their_mean_size": 5.5}, "PBEsol against r²SCAN": {"on_each_member's_sign": {"agree": 9, "disagree": 0, "too_close_to_tell": 1}, "on_each_pair's_order": {"agree": 39, "disagree": 0, "too_close_to_tell": 6}, "mean_difference": 0.04, "mean_absolute_difference_as_percent_of_the_mean_size": 8.4, "mean_absolute_difference_in_changes_between_members_as_percent_of_their_mean_size": 10.3}}}]}